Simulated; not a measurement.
{"material": "amorphous Ge₃₂As₂₈Se₂₄.₈Te₁₅.₂", "family": "chalcogenide glasses", "design": {"Ge": 32, "As": 28, "Sb": 0, "Si": 0, "Ga": 0, "chalcogens": {"Se": 62, "Te": 38}}, "nominal_atomic_percent": {"Ge": 32, "As": 28, "Se": 24.8, "Te": 15.2}, "method": "One small cell of this glass, which a learned potential quenched from the melt. r²SCAN-D3 in the DFT code relaxed the atoms without spin, in a cell whose volume the potential had set, and HSE06 was run on the result. A gap lies between a cell's highest filled and lowest empty levels at Γ. The gap without tail states leaves about four orbitals per hundred atoms out of each band. The formation energy is from the elements' crystals, with no correction. The quench is many orders of magnitude faster than any real melt's, and the glass has no hydrogen or pores, so a deposited film may be denser or lighter. This composition may crystallise or unmix when it is really melted. In tests r²SCAN-D3 lowered the potential's resting cells by 20 to 75 meV/atom, so the potential's structures are approximate.", "check_against_measurements": "None of these values has been checked against measurements.", "atoms_in_the_cell": {"As": 22, "Ge": 26, "Se": 20, "Te": 12}, "shows_crystalline_order": false, "formation_energy_ev_per_atom": -0.008, "r2scan_gap_ev": 0.407, "r2scan_gap_without_tail_states_ev": 1.288, "hse06_gap_ev": 0.649, "hse06_gap_without_tail_states_ev": 1.665, "relaxation": {"converged": true, "steps": 19, "energy_change_ev": -1.701, "largest_force_left_ev_per_angstrom": 0.051}, "structure_from_the_learned_potential": {"cubic_cell_side_angstrom": 13.24, "positions_angstrom": {"As": [[11.58, 6.424, 2.781], [0.424, 2.226, 8.321], [12.578, 8.693, 3.011], [3.212, 13.191, 6.549], [2.544, 6.579, 10.638], [4.879, 3.982, 4.904], [12.426, 9.771, 0.764], [2.157, 12.707, 4.364], [1.939, 5.457, 3.252], [9.663, 7.018, 4.263], [3.431, 5.967, 5.17], [1.436, 11.808, 7.624], [6.665, 8.446, 5.397], [12.694, 0.01, 8.073], [0.847, 10.833, 5.388], [11.037, 12.757, 11.85], [13.012, 5.28, 4.504], [10.965, 8.046, 12.971], [10.73, 7.609, 6.464], [8.207, 3.585, 2.648], [3.719, 4.562, 11.44], [0.714, 1.494, 4.417]], "Ge": [[8.963, 2.122, 9.549], [5.619, 0.954, 0.779], [1.579, 7.787, 2.495], [2.24, 2.29, 6.573], [5.821, 4.258, 2.666], [6.851, 4.76, 6.173], [4.275, 9.67, 9.375], [1.457, 3.579, 11.73], [4.511, 8.723, 13.232], [4.931, 10.256, 6.142], [10.424, 10.747, 10.544], [6.104, 0.717, 4.215], [8.413, 8.744, 13.165], [1.309, 1.425, 10.497], [10.81, 11.684, 0.821], [0.029, 1.248, 1.951], [3.188, 11.372, 10.815], [7.872, 9.187, 9.008], [6.258, 3.562, 8.261], [12.154, 0.446, 5.726], [0.237, 12.878, 11.83], [8.462, 13.034, 6.78], [4.944, 7.483, 3.937], [10.503, 2.389, 12.8], [6.864, 3.433, 12.161], [9.229, 4.806, 5.369]], "Se": [[0.389, 5.381, 10.537], [1.353, 12.947, 0.735], [0.896, 10.78, 10.922], [4.838, 12.696, 2.567], [10.346, 5.457, 7.442], [5.932, 6.546, 1.985], [3.2, 8.914, 7.416], [8.246, 1.335, 11.806], [8.134, 10.452, 11.279], [4.331, 3.056, 1.287], [4.234, 11.158, 12.913], [3.479, 0.465, 10.242], [11.02, 0.451, 2.157], [6.106, 10.899, 8.39], [7.462, 11.966, 4.914], [11.825, 11.478, 4.906], [6.43, 6.891, 7.187], [7.751, 4.408, 9.966], [7.764, 1.231, 2.249], [11.42, 8.567, 10.684]], "Te": [[6.476, 0.951, 8.159], [1.937, 7.757, 13.081], [11.284, 3.266, 10.387], [3.743, 4.072, 8.828], [9.861, 10.995, 7.974], [9.953, 1.792, 5.864], [8.931, 4.669, 0.331], [5.467, 7.797, 10.753], [0.103, 7.306, 6.108], [0.077, 3.621, 0.78], [8.578, 10.743, 1.678], [3.442, 9.475, 3.181]]}}, "structure_relaxed_by_dft": {"cubic_cell_side_angstrom": 13.24, "positions_angstrom": {"As": [[11.728, 6.129, 2.885], [0.55, 2.157, 8.084], [12.621, 8.47, 3.003], [2.76, 12.52, 6.696], [2.463, 6.623, 10.974], [5.004, 3.986, 4.89], [12.482, 9.537, 0.757], [1.907, 12.523, 4.349], [2.111, 5.378, 3.316], [9.831, 6.702, 4.336], [3.593, 5.994, 5.224], [0.678, 11.505, 7.604], [6.82, 8.595, 5.317], [12.399, 0.177, 7.864], [0.334, 10.788, 5.249], [11.115, 12.645, 12.105], [0.003, 5.211, 4.633], [10.847, 8.076, 12.976], [10.884, 7.66, 6.454], [8.129, 3.702, 2.33], [3.8, 4.592, 11.526], [0.711, 1.479, 4.408]], "Ge": [[9.09, 1.894, 9.477], [5.388, 0.857, 0.976], [1.708, 7.689, 2.535], [2.545, 1.748, 6.611], [5.769, 4.328, 2.614], [6.863, 4.896, 6.216], [4.331, 9.704, 9.29], [1.532, 3.469, 11.69], [4.893, 8.952, 0.098], [5.111, 10.407, 6.08], [10.416, 10.824, 10.605], [6.612, 0.907, 4.269], [8.343, 8.84, 0.03], [1.305, 1.383, 10.331], [10.957, 11.506, 1.084], [0.137, 1.293, 1.912], [3.301, 11.407, 10.784], [7.913, 9.24, 9.202], [6.064, 3.648, 8.16], [11.949, 0.516, 5.494], [0.311, 12.879, 11.861], [8.454, 0.422, 7.249], [5.029, 7.585, 3.997], [10.159, 2.182, 12.633], [6.615, 2.957, 11.857], [9.359, 4.763, 5.855]], "Se": [[0.367, 5.337, 10.747], [1.538, 13.031, 0.74], [1.026, 10.808, 11.009], [5.024, 12.77, 3.048], [10.374, 5.693, 7.779], [5.855, 6.604, 1.973], [3.34, 8.965, 7.307], [8.145, 0.915, 11.506], [8.171, 10.55, 11.412], [4.245, 3.078, 1.344], [4.523, 11.304, 12.762], [3.527, 0.467, 10.128], [11.134, 0.519, 2.055], [6.206, 10.927, 8.405], [7.915, 12.261, 5.28], [11.42, 11.553, 4.719], [6.494, 7.068, 7.118], [7.736, 4.072, 9.807], [7.808, 1.378, 1.867], [11.32, 8.616, 10.696]], "Te": [[5.899, 1.156, 7.568], [2.21, 8.161, 13.175], [11.25, 3.054, 10.299], [3.62, 4.324, 8.873], [9.8, 11.148, 8.083], [9.737, 2.121, 5.411], [8.443, 4.578, 13.128], [5.419, 7.873, 10.802], [0.204, 7.313, 6.184], [0.002, 3.563, 0.62], [8.591, 10.785, 1.833], [3.41, 9.542, 3.287]]}}, "run_times": ["a learned potential's quench at 0.5 K/ps in LAMMPS, 4 melts to a run, 4 runs (399 to 400 atoms): 7,209 to 7,844 s each on 4 vCPUs (AMD EPYC).", "a learned potential's quench of 6 small cells in LAMMPS (79 atoms): 376 s on 4 vCPUs (AMD EPYC).", "r²SCAN-D3 relaxation, 6 runs (78 to 80 atoms): 139 to 637 s each on 16 vCPUs (AMD EPYC, Intel Xeon).", "r²SCAN-D3 single point, 6 runs (78 to 80 atoms): 9 to 33 s each on 16 vCPUs (AMD EPYC, Intel Xeon).", "HSE06 single point, 6 runs (78 to 80 atoms): 30 to 69 s each on 16 vCPUs (AMD EPYC, Intel Xeon)."]}